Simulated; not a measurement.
{"formula": "LaTaSn", "space_group": "P4/nmm", "property": "plasma frequency and Fermi velocity", "method": {"name": "r²SCAN", "program": "The DFT code and BoltzTraP2 26.3.1", "known_error": "In our tests on 28 metals, its plasma frequencies missed the measured ones by 13% in the median and were mostly too high, most of all in the magnets Fe and FeSn, at 1.7 and 2.6 times the measured."}, "notes": ["BoltzTraP2 interpolated the bands from 312 irreducible k-points. The sums over the Fermi surface are at 300 K, without spin–orbit coupling. The plasma frequency is Drude's, unscreened. All electrons are taken to have one mean free path λ, which isn't calculated. Correlations that make electrons heavier are left out.", "These are the figures of the magnetic order that is given, and can change much with that order.", "The remaining notes are on the crystal's structure and ground state.", "r²SCAN can give a metal moments that are too large, or that the real one lacks, and can choose the wrong order."], "structure": {"origin_choice": 2, "cell": {"a": 4.259, "c": 8.769}, "sites": [["La", "2c", 0.25, 0.25, 0.3526], ["Ta", "2a", 0.75, 0.25, 0], ["Sn", "2c", 0.25, 0.25, 0.7728]], "relaxed_in": "r²SCAN", "starting_structure": "a guess, made by putting other elements into a known structure and scaling its cell"}, "values": {"plasma_frequency_eV": 3.19, "rms_fermi_velocity_1e5_m_per_s": 5.3, "resistivity_times_mean_free_path_1e-16_ohm_m2": 27.3, "lowest_plasma_frequency_eV": 1.55, "highest_plasma_frequency_eV": 3.76, "resistivity_times_mean_free_path_along_best_axis_1e-16_ohm_m2": 20.2, "resistivity_times_mean_free_path_along_worst_axis_1e-16_ohm_m2": 92.8, "spin_polarisation_of_current_percent": 24}, "ground_state": {"method": "r²SCAN", "program": "dft", "energy_above_hull_meV_per_atom": 224, "magnetic_order": "ferromagnetic"}, "notes_on_the_results": {"notes": ["The plasma frequency is 3.76 eV in the ab plane and 1.55 along c, with a root mean square of 3.19.", "The resistivity times λ is 20.2 × 10⁻¹⁶ Ω m² in the ab plane and 92.8 along c, with a harmonic mean of 27.3.", "The mean plasma frequency is 2.52 eV for the majority spin and 1.97 eV for the minority spin, which add in squares. In these sums the two spins have 0.24 and 0.13 states per eV and atom, with root-mean-square velocities of 5.13 and 5.60 × 10⁵ m/s. With one relaxation time, the current's spin polarisation is 24%, in favour of the majority spin."]}, "run_times": {"this_property": ["r²SCAN single point with band energies, 5 runs (6 atoms, 512 k-points, spin-polarised): from 13 s (bands at 60 k-points) to 49 s (bands at 320 k-points) on 16 vCPUs (Intel Xeon), summing to 2.5 min.", "BoltzTraP2, band interpolation and Boltzmann transport, 3 runs (6 atoms): from 4 s (9 bands, 60 irreducible k-points) to 7 s (10 bands, 312 irreducible k-points) on 4 vCPUs (AMD EPYC), summing to 15 s.", "Together these used 41 vCPU-minutes."]}}